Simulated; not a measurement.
{"formula": "LaPt4Al6", "space_group": "P-6m2", "property": "orbital make-up of the electronic states", "method": {"name": "r²SCAN, with Löwdin's projections of the states", "program": "our DFT code", "known_error": "In our tests on 61 crystals, our DFT code and VASP agreed within 0.05 eV on a centre and 1 point on a share nine times in ten, but another choice of orbitals often changes a share by 10 to 60% of itself, and typically moves a centre by 0.1 eV, or by 0.3 for an early metal's d and 0.7 for a metal's p."}, "notes": ["Our DFT code projects the states on free atoms' orbitals, made orthogonal by Löwdin's method, and our own script averages over energy, so counts and shares are approximate.", "A shell's centre is the mean energy of the middle 80% of its filled states, over all its element's atoms, and its marks are the means around their 10% and 90% points. Its count includes its share of the bonds, so a formally empty shell has one too.", "Energies are from the Fermi level, and states are counted down to −12 eV, or −17 for La 5d and Al 3p. A shell may have gaps between its marks, so its centre is a mean and needn't be a level. Weight in a distant band can pull a mark far out, and the centre too.", "Densities of states are of both spins, and are converged to about 5%, except beside narrow peaks and in dips. Those at the Fermi level are averaged over about 0.1 eV, so beside a steep edge they take in its tail.", "The rest of the states lies in shells that aren't named, such as most elements' outer s, or in no orbital, as between the atoms. Most metals' empty p shells aren't projected on, so their neighbours' counts and shares take in part of that weight.", "The d shell of La is wide enough to take in part of the neighbours' states, so its weight in the filled states and at the Fermi level can be too high.", "The f shell of La is empty in the free atom, so its count is mixed in from other states, and its weight in the filled states and at the Fermi level depends much on the projection.", "These states are calculated without spin–orbit coupling, which would split Pt 5d."], "structure": {"cell": {"a": 7.289, "c": 4.072}, "sites": [["La", "1a", 0, 0, 0], ["Pt", "1c", "1/3", "2/3", 0], ["Pt", "3k", 0.7983, 0.2017, 0.5], ["Al", "3j", 0.5334, 0.4666, 0], ["Al", "3k", 0.2022, 0.7978, 0.5]], "relaxed_in": "r²SCAN", "starting_structure": "a guess, made by putting other elements into another crystal's structure, and relaxing or resizing it with learned potentials"}, "values": {"filled_shells": {"La 5d": {"electrons_per_atom": 2.2, "centre_eV": -2.81, "lower_mark_eV": -6.4, "upper_mark_eV": -0.4}, "La 4f": {"electrons_per_atom": 0.2, "centre_eV": -2.09, "lower_mark_eV": -4.9, "upper_mark_eV": -0.2}, "Pt 5d": {"electrons_per_atom": 9.0, "centre_eV": -4.13, "lower_mark_eV": -5.9, "upper_mark_eV": -2.4}, "Al 3p": {"electrons_per_atom": 2.1, "centre_eV": -4.01, "lower_mark_eV": -8.2, "upper_mark_eV": -0.6}}, "states_at_the_fermi_level_per_eV_per_atom": 0.38, "mean_states_per_eV_per_atom_in_ranges_from_the_fermi_level": {"−1.5 to 0 eV": 0.38, "−0.3 to 0 eV": 0.39, "0 to 0.3 eV": 0.35, "0 to 1.5 eV": 0.25}, "shares_at_the_fermi_level_percent": {"Al 3p": 46, "Pt 5d": 18, "La 5d": 14, "La 4f": 2, "the rest": 20}, "states_at_the_fermi_level_per_eV_per_atom_of_its_element": {"La 5d": 0.59, "La 4f": 0.092, "Pt 5d": 0.19, "Al 3p": 0.32}}, "ground_state": {"method": "r²SCAN", "program": "our DFT code", "energy_above_hull_meV_per_atom": 12, "magnetic_order": "none"}, "notes_on_the_results": {"notes": ["Within 1.5 eV of the Fermi level the density of states, per eV and atom and averaged over about 0.1 eV, is highest (0.45) at −0.70 eV. Within 1.5 eV of the Fermi level it is lowest (0.17) at +1.20 eV."]}, "run_times": {"this_property": ["Our DFT code, r²SCAN single point with density of states (11 atoms, 324 k-points, 1,936-point k-mesh for the density of states): 19 s on 16 vCPUs (AMD EPYC)."]}}